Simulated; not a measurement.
{"property": "local vibrational modes of a defect", "host": "monoclinic HfO₂", "formula": "HfO2", "defect": "Li on a site of Hf", "symbol": "Li_Hf", "charge": "-3", "space_group_of_the_host": "P2_1/c", "series": ["Local modes of an atom on a site of Hf in monoclinic HfO₂", "Local modes of Li_Hf in monoclinic HfO₂, by charge", "Local modes of Li_Hf(-3) across hosts"], "method": "Every value is calculated by DFT, and not measured, in the plane-wave PAW program VASP 6.6.1, and is in the meta-GGA r²SCAN unless it's under another method's name. The cell has 96 sites, on the lattice of r²SCAN in our DFT code, with one mean-value k-point, a cutoff of 500 eV and the PAW files Hf_sv_GW, Li_sv_GW and O_GW_new. Its charge has a uniform background, and its forces no correction for that. Each run began with a rough one in PBEsol, from neutral atoms, whose mismatch in charge can set off a BRMIX warning there. The form and spin that it starts from were the lowest at this charge in HSE06, in a search of many sites, shapes and spins in our DFT code, in which this charge is stable for some Fermi levels. That leaves out states whose carrier spreads into the host's bands. Such a search misses a lower form in about 4% of cases. r²SCAN relaxed that start, and moved the light atom (Li#1) by ±0.02 Å along three axes. The other force constants began as the perfect supercell's in r²SCAN, with guessed springs for new bonds. Those that a local mode needs were then calculated, by further moves along it, until at least 95% of it lay along calculated moves. That analysis is by our own code. To compare methods, the screened hybrid HSE06 and the GGAs PBEsol and RPBE were each set to relax the defect in that cell, and to move one light atom there along its stiffest axis. All keep that one lattice. Each method's own would change its values. There is no dispersion term, spin–orbit coupling, temperature or zero-point expansion of the lattice.", "lab_check": "For modes of heavier atoms, r²SCAN passed a check against 45 measured lines in semiconductors, with none in an oxide. It found no mode for one. Its harmonic values of the rest were 2.0% off on average and 9% at worst, and its changes between defects in one host were 8% off, with the right sign in 269 of the 270 that were over 3%. HSE06 was about 2% off, and PBEsol and RPBE 3 to 4% too low. Over both H and heavier atoms, 45 isotope shifts were 4.6% off. Most of the measured lines were read in abstracts, reviews and tables, and no mode in a gap of the host's bands was among them.", "known_error": "In 95 defects in oxides, nitrides and other crystals with wide gaps, a cell of about twice this size changed local modes by 0.5% on average and 2.6% at most, but for one that relaxed otherwise. A 2×2×2 k-mesh changed those of about 120 defects by 0.2% on average and 3% at most. Harder PAW files at 950 eV changed 115 defects' modes by 0.5% on average and 7% at most. Moving every atom changed three defects' by at most 0.2%. A mode near a band's edge can count as local in one cell and not in another, and one can be missed if it's weakly localised, above all in a gap, or if it lies mostly on a displaced neighbour. Under 1,000 cm⁻¹ HSE06's values, which come from its forces, are now and then rough. ", "definitions": "A local mode here lies outside the perfect crystal's phonon bands (over 1% above their top, or in a gap and 2.5% clear of them), and has at least 30% of its kinetic energy on the light atoms and their neighbours. The defect's other atoms may have modes of their own, which are given apart, and only where they were calculated and lie over 2% above the bands. The point group is that of the atoms within about 3 Å of the defect, to 0.05 Å. Modes that it makes degenerate are given as one, at their mean, since the cell's shape and its k-points can split them, and can lower the point group too. Wavenumbers are harmonic unless they're called anharmonic, and are for each element's commonest isotope. Whether a mode shows in infrared absorption or Raman scattering isn't calculated. A light atom's force constants and own wavenumbers are with every other atom held, along its three principal axes, and aren't lines of a spectrum. Its quartiles are those of the wavenumbers among which its kinetic energy along that axis is shared once all atoms move. Inside the host's bands these are rough, since they rest mostly on the perfect crystal's force constants, and are no sharp lines. A small v is a vacancy.", "structure_in_r²SCAN": {"shape": "One Li lies on a 7-fold site of Hf, with 6 O at 1.94 to 2.51 Å.", "point_group": "C1", "atoms_Å": {"Li#1": "0.000 0.000 0.000", "O#2": "1.599 1.064 0.244", "O#3": "0.952 -1.618 -0.751", "O#4": "0.523 -0.679 1.980", "O#5": "-0.894 1.502 -1.536"}, "largest_force_left_eV/Å": 0.007}, "electrons_in_r²SCAN": {"net_spin_μB": 0, "least_gap_within_one_spin_at_the_k_point_eV": 4.72, "energies_of_other_net_spins_above_it_unrelaxed_eV": {"2 μB": 4.76}}, "top_of_the_host's_phonon_bands_in_r²SCAN": "820 cm⁻¹, from the force constants of a perfect cell of 144 sites. Those lack the long-range field of the longest longitudinal optical waves, which may lie higher, or in a gap. Without that field a gap among the optical bands can also close, and a mode in it then isn't listed.", "local_modes": "In r²SCAN none was found about Li#1, whose motion is shared among the host's own modes, or only weakly localised.", "light_atoms_in_r²SCAN": [{"atom": "Li#1", "neighbours_Å": {"O#2": 1.937, "O#3": 2.022, "O#4": 2.157, "O#5": 2.326}, "principal_axes": [{"axis": "-0.79 -0.55 -0.28", "force_constant_eV/Å²": 4.14, "own_wavenumber_cm⁻¹": 401, "quartiles_cm⁻¹": [360, 390, 410]}, {"axis": "-0.61 0.68 0.40", "force_constant_eV/Å²": 2.27, "own_wavenumber_cm⁻¹": 297, "quartiles_cm⁻¹": [270, 270, 300]}, {"axis": "0.03 -0.49 0.87", "force_constant_eV/Å²": 1.51, "own_wavenumber_cm⁻¹": 242, "quartiles_cm⁻¹": [160, 210, 250]}]}], "own_wavenumber_of_Li#1_along_its_stiffest_axis": {"by_method_cm⁻¹": {"r²SCAN": 401, "HSE06": 397, "PBEsol": 379, "RPBE": 385}, "methods'_range_as_%_of_their_mean": 5.5}, "bonds_by_method_Å": {"Li#1–O#2": {"r²SCAN": 1.937, "HSE06": 1.92, "PBEsol": 1.934, "RPBE": 1.944}}, "host_crystal": {"primitive_cell_Å": ["5.1136 0.0000 -0.0068", "0.0000 5.1816 0.0000", "-0.8647 0.0000 5.2237"], "supercell_matrices": {"96 sites": [[0, 0, -2], [2, 0, 1], [-1, -2, 0]]}}, "run_times": ["r²SCAN relaxation, force constants and local modes, in VASP, in the small cell (96 atoms): 2,063 s on 16 vCPUs (AMD EPYC).", "HSE06 relaxation and displacements, in VASP, in the small cell (96 atoms): 4,281 s on 32 vCPUs (AMD EPYC).", "PBEsol relaxation and displacements, in VASP, in the small cell (96 atoms): 516 s on 16 vCPUs (AMD EPYC).", "RPBE relaxation and displacements, in VASP, in the small cell (96 atoms): 1,249 s on 16 vCPUs (Intel Xeon).", "r²SCAN single point at another spin, in VASP, in the small cell (96 atoms): 185 s on 32 vCPUs (AMD EPYC)."]}